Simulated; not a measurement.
{"subject": "Segregation of Y in place of Hf, at charge -1, to the (-111) twin boundary of HfO2 (monoclinic)", "series": ["Guests in place of Hf at the (-111) twin boundary of HfO2 (monoclinic), in which the guest or its charge changes", "Y in place of Hf, at charge -1, at the grain boundaries of HfO2 (monoclinic), in which the boundary changes"], "method": "Plane-wave PAW r²SCAN, at a cutoff of 540 eV, with no spin–orbit coupling, zero-point energy or entropy. The periodic cell has 360 sites and one guest for every 1.32 nm² of the boundary, 11.9 Å from its images. Its size is fixed, and its second boundary is 17.0 Å away. The learned potential PET-MAD proposed forms at the boundary from 63 starts, and another from 100 more. r²SCAN relaxed 15 of those forms, mostly the likeliest to be lowest, and then 3 distortions of its lowest. The perfect crystal, in a cell of 240 sites, was searched likewise. Throughout, the perfect crystal included, the guest replaces one Hf atom. It may prefer another sort of site, which isn't compared here. A guest beside a vacancy wasn't tried, and a large one may lie lower there. Relaxations ran to 0.015 eV/Å, looser than the program's default, on 2 k-points with a Gaussian smearing of 0.01 eV. Each energy is a single point, with a search for lower electronic states, extrapolated to no smearing. The other cells' meshes are about as dense. The other methods are such single points on r²SCAN's lowest structures, scaled to their own volume of HfO2: HSE06 (510 eV, lengths × 1), DD-PBE0 (510 eV, lengths × 1.001) and PBEsol (510 eV, lengths × 0.9974). DD-PBE0 is the dielectric-dependent hybrid, with 22.0% of exact exchange, from r²SCAN's ε∞ of the crystal. The hybrids' search is the program's lighter one, without its test of stability. The cell's charge is fixed, on a uniform background. No energy or level is corrected for its images, whose effect only partly cancels between sites, and the boundary has no space charge of its own. Levels are one-electron energies, averaged over the k-points and counted from the perfect crystal's valence edge in the same method. Up to four near the gap are listed, if they lie in it or have a fifth of their weight near the guest. Neighbours are an element's atoms up to 1.25 times as far as its nearest. A segregation energy is a form's energy less that of the guest's lowest form in the perfect crystal, so a negative one means that the boundary binds it. For that, the perfect crystal's form was copied to places in the middle of a grain of the same cell and relaxed there, and their mean is the zero. The other methods take one copy, and are corrected by how far that lies from the mean in r²SCAN. Whether the guest would dissolve or precipitate isn't tested.", "known_errors": "In our tests on 5 cases in oxides, twice the area moved the lowest segregation energy by 0.07 eV on average (12% of the mean size, and at most 0.29 eV). Harder searches on other potentials found a form over 0.05 eV lower, in the bulk or at the boundary, in none of 12 random cases.", "lab_check": "Our segregation energies in oxides have no lab check, as we found no usable measurement.", "clean_boundary": {"method": "r²SCAN", "crystal": "monoclinic", "disorientation_deg": 105.09, "energy_J_m2": 0.937, "excess_volume_A": -0.03, "work_of_separation_J_m2": 1.58, "roomiest_hole_radius_A": 2.1, "roomiest_hole_radius_in_the_bulk_A": 2.03, "repeat_in_coincidence_cells": 1, "found_by": "A search of 1,698 trials on interatomic potentials, ranked by the learned PET-MAD, varied the grains' slide, the boundary's number of atoms and its repeat, at the crystal's composition. r²SCAN relaxed the lowest candidates, and this is the lowest of those that ended soundly, or the simplest that ties with it.", "electron's_potential_in_the_upper_grain_over_the_lower_eV": 0.12}, "gap_of_the_perfect_crystal_eV": {"r²SCAN": 4.59, "HSE06": 5.68, "DD-PBE0": 6.15, "PBEsol": 4.0}, "doubts": ["Some of these results are doubtful; see the notes after them."], "in_the_perfect_crystal": [{"form": "in place of Hf", "r²SCAN": {"site_without_the_guest": {"neighbours": "7 O at a mean 2.15 Å", "Voronoi_volume_A3": 9.2}, "guest_to_neighbours_A": {"O": [2.17, 2.17, 2.24, 2.28, 2.3, 2.33, 2.35]}, "guest_Voronoi_volume_A3": 10.8, "largest_move_of_the_host_A": 0.14, "guest_Bader_charge_e": 2.24, "levels": []}}], "in_a_grains_middle": [{"form": "in place of Hf", "r²SCAN": {"site_without_the_guest": {"neighbours": "7 O at a mean 2.15 Å", "Voronoi_volume_A3": 9.2}, "guest_to_neighbours_A": {"O": [2.16, 2.19, 2.24, 2.28, 2.31, 2.33, 2.34]}, "guest_Voronoi_volume_A3": 10.8, "largest_move_of_the_host_A": 0.14, "guest_Bader_charge_e": 2.24, "levels": [{"eV": 0.13, "filling": 1.0, "share_on_the_guest": 0.0, "share_within_3.2_A": 0.0}, {"eV": 0.14, "filling": 1.0, "share_on_the_guest": 0.0, "share_within_3.2_A": 0.0}], "copies_from_their_mean_eV": [-0.02, -0.02, 0.02, 0.02]}, "HSE06": {"levels": [{"eV": 0.12, "filling": 1.0, "share_on_the_guest": 0.0, "share_within_3.2_A": 0.0}, {"eV": 0.13, "filling": 1.0, "share_on_the_guest": 0.0, "share_within_3.2_A": 0.01}]}}], "at_the_boundary": [{"form": "in place of Hf, 1.0 Å from the plane", "such_places_per_nm2": 2.28, "r²SCAN": {"site_without_the_guest": {"neighbours": "7 O at a mean 2.16 Å", "Voronoi_volume_A3": 9.7}, "guest_to_neighbours_A": {"O": [2.23, 2.27, 2.27, 2.31, 2.31, 2.34, 2.36]}, "guest_Voronoi_volume_A3": 11.6, "largest_move_of_the_host_A": 0.68, "guest_Bader_charge_e": 2.25, "levels": [{"eV": 0.11, "filling": 1.0, "share_on_the_guest": 0.0, "share_within_3.2_A": 0.09}, {"eV": 0.17, "filling": 1.0, "share_on_the_guest": 0.0, "share_within_3.2_A": 0.14}, {"eV": 0.22, "filling": 1.0, "share_on_the_guest": 0.0, "share_within_3.2_A": 0.17}], "segregation_energy_eV": -0.7}, "HSE06": {"levels": [{"eV": 0.11, "filling": 1.0, "share_on_the_guest": 0.0, "share_within_3.2_A": 0.09}, {"eV": 0.17, "filling": 1.0, "share_on_the_guest": 0.0, "share_within_3.2_A": 0.14}, {"eV": 0.22, "filling": 1.0, "share_on_the_guest": 0.0, "share_within_3.2_A": 0.17}]}}, {"form": "in place of Hf, 0.8 Å from the plane", "such_places_per_nm2": 2.28, "r²SCAN": {"site_without_the_guest": {"neighbours": "7 O at a mean 2.16 Å", "Voronoi_volume_A3": 9.4}, "guest_to_neighbours_A": {"O": [2.15, 2.24, 2.27, 2.27, 2.28, 2.29]}, "guest_Voronoi_volume_A3": 11.9, "largest_move_of_the_host_A": 0.53, "guest_Bader_charge_e": 2.25, "levels": [{"eV": 0.14, "filling": 1.0, "share_on_the_guest": 0.0, "share_within_3.2_A": 0.1}, {"eV": 0.17, "filling": 1.0, "share_on_the_guest": 0.0, "share_within_3.2_A": 0.13}, {"eV": 0.21, "filling": 1.0, "share_on_the_guest": 0.0, "share_within_3.2_A": 0.21}, {"eV": 0.26, "filling": 1.0, "share_on_the_guest": 0.0, "share_within_3.2_A": 0.14}], "segregation_energy_eV": -0.39}}, {"form": "in place of Hf, 2.0 Å from the plane", "such_places_per_nm2": 2.28, "r²SCAN": {"site_without_the_guest": {"neighbours": "7 O at a mean 2.16 Å", "Voronoi_volume_A3": 9.5}, "guest_to_neighbours_A": {"O": [2.18, 2.21, 2.28, 2.35, 2.35, 2.36, 2.37]}, "guest_Voronoi_volume_A3": 11.4, "largest_move_of_the_host_A": 0.61, "guest_Bader_charge_e": 2.26, "levels": [{"eV": 0.12, "filling": 1.0, "share_on_the_guest": 0.0, "share_within_3.2_A": 0.08}, {"eV": 0.17, "filling": 1.0, "share_on_the_guest": 0.0, "share_within_3.2_A": 0.16}, {"eV": 0.22, "filling": 1.0, "share_on_the_guest": 0.0, "share_within_3.2_A": 0.2}, {"eV": 0.25, "filling": 1.0, "share_on_the_guest": 0.0, "share_within_3.2_A": 0.17}], "segregation_energy_eV": -0.37}}, {"form": "in place of Hf, 2.5 Å from the plane (the roomiest site)", "such_places_per_nm2": 2.28, "r²SCAN": {"site_without_the_guest": {"neighbours": "6 O at a mean 2.11 Å", "Voronoi_volume_A3": 9.8}, "guest_to_neighbours_A": {"O": [2.16, 2.21, 2.27, 2.27, 2.29, 2.31, 2.66]}, "guest_Voronoi_volume_A3": 11.6, "largest_move_of_the_host_A": 0.19, "guest_Bader_charge_e": 2.23, "levels": [{"eV": 0.14, "filling": 1.0, "share_on_the_guest": 0.0, "share_within_3.2_A": 0.08}, {"eV": 0.18, "filling": 1.0, "share_on_the_guest": 0.0, "share_within_3.2_A": 0.08}, {"eV": 0.23, "filling": 1.0, "share_on_the_guest": 0.0, "share_within_3.2_A": 0.09}, {"eV": 0.33, "filling": 1.0, "share_on_the_guest": 0.01, "share_within_3.2_A": 0.19}], "segregation_energy_eV": -0.3}}, {"form": "in place of Hf, 1.8 Å from the plane", "such_places_per_nm2": 2.28, "r²SCAN": {"site_without_the_guest": {"neighbours": "7 O at a mean 2.16 Å", "Voronoi_volume_A3": 9.5}, "guest_to_neighbours_A": {"O": [2.16, 2.26, 2.28, 2.29, 2.32, 2.36, 2.37]}, "guest_Voronoi_volume_A3": 11.3, "largest_move_of_the_host_A": 0.19, "guest_Bader_charge_e": 2.24, "levels": [{"eV": 0.17, "filling": 1.0, "share_on_the_guest": 0.0, "share_within_3.2_A": 0.08}, {"eV": 0.22, "filling": 1.0, "share_on_the_guest": 0.0, "share_within_3.2_A": 0.08}, {"eV": 0.26, "filling": 1.0, "share_on_the_guest": 0.0, "share_within_3.2_A": 0.22}, {"eV": 0.3, "filling": 1.0, "share_on_the_guest": 0.01, "share_within_3.2_A": 0.3}], "segregation_energy_eV": -0.28}}, {"form": "in place of Hf, 2.6 Å from the plane", "such_places_per_nm2": 2.28, "r²SCAN": {"site_without_the_guest": {"neighbours": "7 O at a mean 2.15 Å", "Voronoi_volume_A3": 9.3}, "guest_to_neighbours_A": {"O": [2.17, 2.19, 2.28, 2.3, 2.3, 2.33, 2.35]}, "guest_Voronoi_volume_A3": 10.9, "largest_move_of_the_host_A": 0.18, "guest_Bader_charge_e": 2.24, "levels": [{"eV": 0.14, "filling": 1.0, "share_on_the_guest": 0.0, "share_within_3.2_A": 0.06}, {"eV": 0.19, "filling": 1.0, "share_on_the_guest": 0.0, "share_within_3.2_A": 0.08}, {"eV": 0.25, "filling": 1.0, "share_on_the_guest": 0.01, "share_within_3.2_A": 0.27}, {"eV": 0.27, "filling": 1.0, "share_on_the_guest": 0.01, "share_within_3.2_A": 0.21}], "segregation_energy_eV": -0.02}}, {"form": "in place of Hf, 1.3 Å from the plane (the tightest site)", "such_places_per_nm2": 2.28, "r²SCAN": {"site_without_the_guest": {"neighbours": "7 O at a mean 2.14 Å", "Voronoi_volume_A3": 9.2}, "guest_to_neighbours_A": {"O": [2.11, 2.19, 2.25, 2.29, 2.31, 2.32, 2.39]}, "guest_Voronoi_volume_A3": 10.9, "largest_move_of_the_host_A": 0.68, "guest_Bader_charge_e": 2.23, "levels": [{"eV": 0.12, "filling": 1.0, "share_on_the_guest": 0.0, "share_within_3.2_A": 0.07}, {"eV": 0.14, "filling": 1.0, "share_on_the_guest": 0.01, "share_within_3.2_A": 0.22}, {"eV": 0.23, "filling": 1.0, "share_on_the_guest": 0.0, "share_within_3.2_A": 0.06}, {"eV": 0.33, "filling": 1.0, "share_on_the_guest": 0.01, "share_within_3.2_A": 0.55}], "segregation_energy_eV": 0.25}}], "lowest_form": {"segregation_energy_eV": {"r²SCAN": -0.7, "HSE06": -0.68, "DD-PBE0": -0.68, "PBEsol": -0.61}, "agreement": "The methods agree on the sign. In r²SCAN, HSE06, DD-PBE0 and PBEsol the boundary binds the guest. They span 0.09 eV, or 13% of the largest."}, "structure": {"about": "The lowest form at the boundary, relaxed in r²SCAN, in Å, from the guest outwards. The boundary is normal to z.", "cell": [[10.233, -6.527, 0.0], [9.952, 6.527, 0.0], [3.035, 1.275, 31.442]], "atoms": "Y 0.00 0.00 0.00; O 1.93 1.00 -0.51; O 0.47 -0.92 -2.02; O 1.64 -1.46 0.57; O -1.69 -1.43 -0.67; O -0.20 -0.31 2.28; O -2.06 0.98 0.49; O 0.17 2.17 0.90; O -1.21 1.13 -2.64; Hf -1.44 -1.05 -2.84; Hf 3.35 -0.40 -0.12; Hf -3.36 -0.35 -0.08; Hf -0.03 1.74 2.99; Hf 1.75 -1.20 2.74; Hf 1.71 3.02 -0.32; O 1.96 0.87 2.77; Hf -1.74 3.02 0.37; O -0.26 -3.42 1.24; O -3.03 -1.17 1.83; Hf -1.49 -3.57 -0.39; O -0.33 3.85 -0.93; O 0.43 -3.81 -1.17; Hf 1.78 -3.61 0.28; Hf -1.75 -1.20 3.43; O 3.34 -0.22 -2.28; Hf 1.75 -1.01 -3.54; O -3.37 -0.15 -2.30; O -3.05 2.76 -1.12; Hf -0.03 2.61 -3.40; O 3.73 -1.10 1.83; O 1.54 1.16 -3.85; O -1.57 3.18 2.53; O -2.00 0.99 3.74; O -1.37 -3.21 -2.64; O 1.73 3.28 -2.53; O 2.98 3.13 1.26; O 0.24 -2.12 3.99; O -0.22 -1.01 -4.48; O 1.96 -3.38 2.48; O 3.21 -3.22 -1.24; O 3.68 2.81 -1.17; Hf -3.25 1.94 -3.01; O 4.80 0.93 0.31; O 1.25 3.29 3.42; O 1.54 -3.05 -3.59; Hf 3.47 1.93 -3.02; O -3.52 -3.35 -1.26; O -4.91 0.96 -0.53; O -1.97 -3.24 3.43; O -3.81 3.16 1.28; Hf 3.21 2.43 3.19; O 0.19 1.26 5.00; Hf -0.01 -4.10 3.18; O -1.95 3.49 -3.50; Hf -3.53 2.43 3.19; O -5.16 -1.40 0.56; O 5.18 -1.38 -0.62; O -3.01 -1.90 -4.10; O 3.02 -1.25 4.33; O 1.78 5.16 -0.62; Hf 0.26 -4.60 -3.07; O -2.04 5.15 0.65; O -4.78 0.86 2.78; O 0.18 5.38 1.82; Hf -4.98 -1.20 2.75; Hf 5.02 2.97 0.28; O -3.71 -1.24 4.34; Hf -5.00 3.00 -0.36; O -1.52 -0.99 5.59; O 3.75 -1.90 -4.10; O -0.21 2.30 -5.44; Hf -0.17 5.95 -0.16; O -2.97 1.46 -5.05; Hf -3.28 -3.90 -3.30; Hf 5.29 -1.03 -2.82; O 2.00 -0.79 -5.72; O 4.73 0.99 3.75; Hf 4.97 -1.19 3.43; Hf 3.47 -3.89 -3.29; Hf -4.97 -0.99 -3.53; O 0.24 4.64 -4.11; O 5.41 1.06 -2.88; Hf -1.76 1.20 5.88; Hf -1.78 5.36 2.79; Hf 1.80 1.39 -5.99; O -4.86 3.32 -2.60; O 3.72 1.48 -5.09; Hf 1.47 5.32 3.41; O 2.98 2.11 5.37; O 5.18 3.16 2.49; O -5.19 1.17 -3.84; O -6.24 -0.76 -1.97; Hf -0.02 -2.41 6.14; Hf 0.03 -1.53 -6.43; O 1.27 -0.86 6.51; Hf -6.70 0.02 0.04; O 4.74 -3.24 3.44; Hf 6.76 0.03 0.05; Hf -1.75 5.53 -3.51; O -1.70 -5.37 -3.84; Hf 1.47 1.19 6.58; O -0.47 5.28 4.34; O 6.49 -0.27 2.20; O 1.52 -5.55 3.73; O -3.75 2.11 5.37; O 3.45 4.45 3.98; O -1.92 -0.65 -6.62; O -6.54 2.10 0.91; O -1.26 -3.09 -6.10; O -0.23 -4.43 5.37; O -1.57 3.24 5.98; O -5.21 -3.03 -3.54; Hf -1.73 1.38 -6.67; O 1.94 -3.30 5.98; O 0.49 -5.06 -5.10; O 0.26 0.50 -7.20; O 1.96 3.43 -6.11; O -6.95 -0.32 2.16; Hf 3.23 -1.75 6.31; O 6.94 2.10 0.92; Hf -3.22 -2.20 -6.24; Hf -3.50 -1.74 6.32; O -4.74 -0.78 -5.69; O 7.19 -0.76 -1.93; Hf 3.52 -2.20 -6.23; Hf 6.70 1.76 3.01; O -0.48 1.13 7.48; Hf -6.75 1.75 3.00; Hf 0.02 4.36 -6.25; O 3.30 -4.22 -5.46; O 5.19 -0.99 5.60; O -3.44 -4.22 -5.47; O 1.55 -2.95 -7.00; O 1.23 3.37 6.89; Hf 4.96 1.20 5.89; O -3.27 0.27 7.10; O -1.99 -3.15 6.89; Hf -4.95 1.40 -5.96; O 3.45 0.27 7.11; Hf -0.27 4.78 6.32; O 6.54 -1.09 -4.43; Hf -1.45 -5.13 -5.98; O 1.70 5.53 5.58; Hf 3.20 4.13 6.15; O -1.95 3.58 -6.99; Hf 1.74 -5.34 5.88; O 4.82 -0.65 -6.58; Hf -3.53 4.13 6.15; O -1.51 5.74 -5.69; O 6.94 -2.07 3.99; O 3.08 1.29 -7.58; O -6.93 -1.09 -4.44; O -6.54 1.23 4.99; Hf 5.01 1.38 -6.66; O -4.75 3.43 -6.11; O -3.65 1.29 -7.56; Hf -5.26 1.19 6.58; O 5.16 3.24 5.97; O -5.45 -0.86 6.52; O -8.01 1.08 -2.86; Hf 1.78 -5.13 -6.67; O 6.91 1.25 5.01; O 8.58 0.89 -0.47; O 0.18 -2.89 8.14; Hf -8.15 -1.02 -2.82; O -8.66 0.86 0.26; O -0.19 -1.81 -8.63; O 4.74 -3.15 6.89; O 1.70 1.40 8.74; O -1.48 1.61 -8.83; O 0.22 3.90 -8.25; O -3.00 -2.64 -8.24; O 8.67 0.87 2.83; O -5.18 -2.94 -7.00; O -0.16 -5.23 -7.58; O -1.54 -0.91 9.07; O 2.99 -2.06 8.50; Hf 0.03 0.21 -9.38; Hf -6.69 -1.53 -6.42; O 3.73 -2.62 -8.24; Hf 6.76 -1.53 -6.41; Hf -0.27 0.64 9.46; O 1.98 -0.69 -9.26; O -3.73 -2.06 8.50; O -3.32 3.64 8.15; O 3.41 3.64 8.14; O -0.51 4.47 8.51; Hf -1.76 -2.94 9.05; O -6.46 0.48 -7.20; Hf 1.79 -2.72 -9.13; Hf 3.22 -0.04 9.27; O 6.25 1.14 7.48; Hf 1.47 3.58 9.05; Hf -3.50 -0.04 9.27; O 1.33 1.76 -9.72; O -2.24 1.52 9.65; Hf -1.71 3.80 -9.13; O 7.00 0.48 -7.20; O 1.25 -0.77 9.98; Hf 3.28 0.87 -9.57; O -5.02 1.40 8.74; Hf -3.45 0.87 -9.56; Hf 1.47 -2.96 9.71; O 2.03 -4.91 -8.83; O -1.94 -0.54 -10.14; Hf -1.71 -2.74 -9.82; O 8.00 -0.86 6.51; O -10.09 -0.16 -2.31; O 5.25 1.61 -8.83; O -4.75 -0.69 -9.26; O -7.21 1.13 7.48; O 5.18 -0.90 9.07; Hf -2.03 3.57 9.71; Hf 8.20 1.19 6.58; O -0.06 2.67 10.29; Hf 1.52 3.79 -9.82; Hf -4.94 -2.72 -9.13; Hf 4.97 -2.94 9.05; O 4.49 1.52 9.66; O 1.68 5.62 9.07; O -8.64 -0.64 -6.61; O 1.27 -5.01 9.65; O 6.54 -1.81 -8.62; O 0.29 -3.65 -10.35; O -1.89 -4.77 -9.72; O -0.49 -3.00 10.66; Hf 0.05 -5.66 -9.57; O -6.92 -1.81 -8.62; O -3.22 2.88 -10.35; O 4.79 -0.54 -10.14; O -5.40 1.76 -9.71; O 3.51 2.88 -10.35; O -0.42 3.70 -10.72; Hf 4.70 3.57 9.71; Hf 5.03 -2.73 -9.82; O 0.23 -0.21 -11.39; O -5.48 -0.77 9.98; Hf 6.46 0.64 9.46; O 3.09 -2.83 -10.72; O 3.45 -3.86 10.29; Hf -6.70 0.20 -9.38; O 2.74 3.52 10.66; Hf 6.76 0.20 -9.38; O -0.48 0.32 11.60; O -3.64 -2.82 -10.72; O -3.26 -0.71 11.21; O 3.47 -0.71 11.21; Hf -6.99 0.64 9.46; O -3.99 3.52 10.67; O 3.05 0.58 -11.78; O 8.44 1.40 8.74; Hf 1.43 -0.57 12.14; O 1.71 -2.75 11.84; O -1.46 -2.51 -11.97; O -3.68 0.58 -11.77; Hf -1.69 -0.31 -12.28; O 10.19 0.26 7.11; O 1.64 1.50 12.23; O 6.67 2.67 10.29; O -1.79 3.77 11.84; O -1.50 1.72 -12.37; O -0.04 5.81 11.21; Hf -0.35 2.36 12.42; O 8.71 -0.69 -9.26; O 1.77 4.02 -11.97; O 7.98 -0.77 9.98; Hf -2.03 -0.61 12.80; Hf 1.51 -0.32 -12.98; O -6.49 -0.21 -11.39; Hf -0.20 3.25 -12.71; Hf -0.15 -3.58 12.63; Hf 0.06 -3.92 -12.53; O 1.35 -2.36 -12.86; O 6.25 0.32 11.60; O -0.17 -5.95 -11.78; Hf 3.28 2.61 -12.53; O -2.19 1.46 12.96; Hf -3.45 2.60 -12.53; Hf -5.30 -0.57 12.14; Hf 5.04 -0.31 -12.28; O 5.27 -2.51 -11.97; O -5.09 1.50 12.23; Hf 3.07 2.95 12.64; O -8.67 -0.54 -10.14; O 6.96 -0.21 -11.39; O 4.94 3.77 11.84; O 2.01 -4.81 -12.37; O 1.33 1.87 -13.27; O -0.01 -1.42 13.39; Hf 3.15 -4.17 12.42; Hf -3.66 2.95 12.64; Hf 3.30 -3.28 -12.71; O 5.23 1.72 -12.37; O -2.11 -2.77 13.09; Hf -3.43 -3.28 -12.71; Hf 9.95 -0.04 9.27; Hf 4.69 -0.61 12.80; O 1.12 3.75 13.09; O -7.21 0.32 11.60; O -2.15 4.16 -12.86; O 4.54 1.46 12.96; O -0.43 -0.40 -13.90; O 2.75 -0.41 13.63; O -3.21 -1.24 -13.51; O 1.32 -5.07 12.95; Hf -5.22 -0.32 -12.98; O 3.52 -1.24 -13.51; O -5.38 -2.36 -12.86; Hf 1.19 5.91 12.80; O 4.62 -2.77 13.09; Hf 6.37 2.36 12.42; O -1.89 -4.66 -13.27; O -3.98 -0.41 13.63; O -5.40 1.87 -13.27; Hf 8.16 -0.57 12.14; O 3.22 5.10 13.40; O -0.85 3.14 14.44; Hf -8.42 -0.31 -12.28; O 8.37 1.50 12.23; O -3.20 2.16 -14.54; O 6.72 -1.42 13.40; O 2.65 -3.38 14.44; O 3.53 2.16 -14.54; O -0.42 2.97 -14.86; O 0.31 -4.37 -14.54; O -2.09 -0.92 15.02; O 1.78 -0.08 -15.11; O 6.30 -0.40 -13.90; O 0.88 1.23 15.22; O 2.99 2.51 14.79; O -0.23 -4.01 14.79; Hf 8.24 -0.32 -12.98; O -3.74 2.51 14.80; O 3.09 -3.56 -14.86; O -7.16 -0.40 -13.89; Hf 1.57 2.08 -15.44; Hf 1.05 3.39 15.28; O -3.64 -3.56 -14.86; O -1.44 -2.41 -15.46; Hf -2.17 -3.13 15.28; O 4.63 -0.92 15.02; Hf 2.89 0.43 15.49; O -4.95 -0.08 -15.10; O 5.88 3.14 14.44; Hf -3.84 0.43 15.49; Hf -3.36 -1.54 -15.54; Hf 3.37 -1.54 -15.55; O 1.13 5.60 15.02; Hf -1.65 -4.45 -15.44; Hf 4.56 -3.13 15.28; O -5.85 1.23 15.22; Hf -5.16 2.08 -15.44; O 5.29 -2.41 -15.46; O -1.44 -6.61 -15.10; O 9.47 -0.41 13.63; O -9.93 -1.24 -13.51; O 7.61 1.23 15.22; O -8.17 -2.41 -15.46; Hf 9.62 0.43 15.49; Hf -10.09 -1.54 -15.55"}, "notes_on_the_results": {"doubts": ["The cell's two grains differ in potential. The zero is in the one at smaller z, and against the other every segregation energy would change by about -0.1 eV."]}, "run_times": ["relaxations with the learned potential PET-MAD, which propose the guest's sites, 2 runs (240 to 360 atoms): 152 to 1,333 s each on 16 vCPUs (AMD EPYC, Intel Xeon).", "r²SCAN relaxation, 5 runs (240 atoms): 178 to 465 s each on 16 vCPUs (AMD EPYC, AMD EPYC 9755, Intel Xeon).", "drawing starts for a learned potential, 2 runs (240 to 360 atoms): 2 to 10 s each on 4 vCPUs (AMD EPYC).", "relaxations with a learned potential, and not DFT, 2 runs (240 to 360 atoms): 2 to 21 s each on one shared H100.", "r²SCAN single point, with a search for lower electronic states, in the DFT code, 3 runs (240 to 360 atoms): 31 to 60 s each on one H200.", "r²SCAN single point, with a search for lower electronic states, in the DFT code (240 atoms): 1,049 s on 16 vCPUs (Intel Xeon 6975P-C).", "r²SCAN relaxation, 5 runs (360 atoms): 279 to 433 s each on 32 vCPUs (AMD EPYC).", "r²SCAN single point, with a search for lower electronic states, in the DFT code, 3 runs (360 atoms): 1,182 to 1,339 s each on 32 vCPUs (AMD EPYC, Intel Xeon).", "r²SCAN single point, with a search for lower electronic states, in the DFT code, in which at least one calculation stopped for want of memory: 1,629 s on 32 vCPUs (Intel Xeon).", "r²SCAN single point, with a search for lower electronic states, in the DFT code, 7 runs (360 atoms): 55 to 61 s each on one H100.", "r²SCAN band edges of the perfect crystal (12 atoms): 5 s on 16 vCPUs (AMD EPYC).", "HSE06 stresses of the perfect crystal, for its lattice, in the DFT code (12 atoms): 42 s on 16 vCPUs (AMD EPYC).", "HSE06 single point, with a search for lower electronic states, in the DFT code, 3 runs (360 atoms): 195 to 207 s each on one H100.", "HSE06 band edges of the perfect crystal (12 atoms): 14 s on 16 vCPUs (AMD EPYC).", "r²SCAN electronic permittivity of the perfect crystal (12 atoms): 29 s on 16 vCPUs (AMD EPYC).", "DD-PBE0 stresses of the perfect crystal, for its lattice, in the DFT code (12 atoms): 34 s on 16 vCPUs (AMD EPYC).", "DD-PBE0 single point, with a search for lower electronic states, in the DFT code, 2 runs (360 atoms): 241 to 243 s each on one H100.", "DD-PBE0 single point, with a search for lower electronic states, in the DFT code (360 atoms): 213 s on one H200.", "DD-PBE0 band edges of the perfect crystal (12 atoms): 16 s on 16 vCPUs (AMD EPYC).", "PBEsol stresses of the perfect crystal, for its lattice, in the DFT code (12 atoms): 10 s on 16 vCPUs (AMD EPYC).", "PBEsol single point, with a search for lower electronic states, in the DFT code, 2 runs (360 atoms): 30 to 31 s each on one H100.", "PBEsol single point, with a search for lower electronic states, in the DFT code (360 atoms): 30 s on one H200.", "PBEsol band edges of the perfect crystal (12 atoms): 4 s on 16 vCPUs (AMD EPYC).", "r²SCAN relaxation, 30 runs (360 atoms): 19 to 35 s each on one H100.", "r²SCAN relaxation (360 atoms): 19 s on one H200."]}